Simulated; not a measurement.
{"material": "Fm-3m GeTe(111) on P-3m1 SrMg₂Sb₂(0001)", "family": "junctions of semiconductors and insulators", "design": {"substrate": "SrMg2Sb2", "film": "GeTe Fm-3m", "fit": 1}, "method": "One abrupt interface between two stoichiometric slabs in vacuum, at 0 K, with the film strained to the substrate. Indices are on the axes of each space group's standard setting. Each crystal was relaxed beforehand in r²SCAN+rVV10 in VASP. The learned potential PET-MAD ranked its faces and endings, and with D3 chose the arrangement, and but for magnetic metals and some other magnets set the film's thinning and inner displacements and each slab's far face, which DFT holds as they are. r²SCAN+rVV10 in our DFT code (PAW, 480 eV, dipole correction) relaxed up to 6 Å on each side of the interface, and the same atoms of each slab alone, for up to three pairs of endings. The values are those of the pair with the highest work of separation less the cost of its two cuts, which is the potential's less what the bare slabs gain in DFT. Band edges are those of the unstrained bulk crystals in HSE06, plus any spin–orbit shift from r²SCAN in VASP, lined up by the atoms' potentials in each slab's middle, and followed to the interface along any field there.", "check_against_measurements": {"summary": "The valence offsets were compared with published measurements on 103 pairs, whatever face was measured, and the conduction offsets on 40, many of them derived from measured gaps. They were 0.91 and 0.93 eV off (root mean square). Half of the valence offsets were within 0.38 eV, but 19 missed by over 1 eV, and the worst by 3.9 eV. Sorted afterwards, those with a face that is said to be made neutral by a partly filled plane, or with a warning of a field, did no better than predicting no change, and those with a gap of over 6 eV were about 1.2 eV off. The work and the dipole are unchecked. About a fifth of the library was added after this comparison: most of its magnets, ordered alloys and semimetals, every crystal of over 24 atoms, and those with Pr, Nd or a noble gas.", "properties": {"valence offset": {"bar": "missed, with a mean error in a change of 0.92 eV, against a bar of 0.35 and 1.76 for predicting no change", "least_change_taken_as_resolved": "0.95 eV"}, "conduction offset": {"bar": "missed, with a mean error in a change of 0.70 eV, against a bar of 0.35 and 1.42 for predicting no change", "least_change_taken_as_resolved": "0.95 eV"}}}, "known_limit": "Our DFT code often warns that a k-mesh, which is shifted off Γ, lacks the crystal's symmetry. For 107 bulk crystals with that warning, the HSE06 gaps were within 0.1 eV of VASP's. Its effect on the slabs is untested.", "warnings": ["Spin–orbit coupling may close or invert GeTe's gap, which these edges don't allow for, so they may be out by a few tenths of an eV.", "Nothing tests how far the two crystals would react in time, or whether this interface could be grown. Other faces, endings or oxygen contents can give very different values."], "caution": "Some of these results are doubtful; see the notes after them.", "substrate": {"formula": "SrMg2Sb2", "space_group": "P-3m1", "lattice_lengths_A": [4.714, 4.714, 7.824], "face": "(0001)", "cells_in_the_ending": 1, "outer_planes_before_relaxing": "Mg, Sb at 0.9 Å, Sr at 2.9 Å", "on_the_relaxed_bare_face": "each element's outermost atom lies at a depth of 0.0 Å for Mg, 0.6 Å for Sb and 2.7 Å for Sr", "hse06_gap_eV": 1.29, "r2scan_rvv10_gap_without_spin_orbit_coupling_eV": 1.3, "spin_orbit_coupling_included": true, "bare_ionisation_energy_eV": 4.08, "bare_electron_affinity_eV": 2.78}, "film": {"formula": "GeTe", "space_group": "Fm-3m", "lattice_lengths_A": [5.945, 5.945, 5.945], "face": "(111)", "cells_in_the_ending": 2, "outer_planes_before_relaxing": "Ge, Te₂ at 1.7 Å", "on_the_relaxed_bare_face": "each element's outermost atom lies at a depth of 0.0 Å for Ge and 1.3 Å for Te", "note": "The lattice lengths are the unstrained crystal's, and the bare levels the strained film's.", "hse06_gap_eV": 0.28, "r2scan_rvv10_gap_without_spin_orbit_coupling_eV": 0.12, "spin_orbit_coupling_included": true, "bare_ionisation_energy_eV": 4.37, "bare_electron_affinity_eV": 4.09}, "fit": "4 cells of GeTe(111) on 3 of SrMg₂Sb₂(0001), with [10-1] along [1-100], in 57.7 Å² and 101 atoms; the film is strained by −2.9% and −2.9% in the plane and +2.8% along its normal", "values": {"valence_offset_eV": 0.27, "conduction_offset_eV": -0.74, "work_of_separation_J_per_m2": 0.59, "shortest_distance_across_A": 2.65, "interface_dipole_eV": 0.57, "alignment": "straddling (type I), with the lower conduction edge in GeTe and the higher valence edge in GeTe"}, "standard_errors": {}, "definitions": {"valence_offset_eV": "The film's valence edge less the substrate's.", "conduction_offset_eV": "The film's conduction edge less the substrate's.", "work_of_separation_J_per_m2": "The energy to part the interface into two relaxed slabs, with the film still strained.", "shortest_distance_across_A": "The shortest distance between an atom of the substrate and one of the film.", "interface_dipole_eV": "How far joining raises the film's levels against the substrate's, from where a common vacuum level puts them."}, "search": ["the learned potential PET-MAD, with D3's dispersion, relaxed 32 placings, and has a work of separation of 0.61 J/m² for this one", "SrMg₂Sb₂ ends, before relaxing and in one cell of its face, in Mg, Sb at 0.9 Å, Sr at 2.9 Å", "GeTe(111) is made neutral by a partly filled outer plane, and ends, before relaxing and in 2 cells of its face, in Ge, Te₂ at 1.7 Å"], "other_endings": [], "bonding": "shortest distance across 2.65 Å (Ge–Mg, the film's atom first); contacts within 1.17 times their covalent radii and 0.7 Å of both atoms' shortest: Ge–Mg 1.7 per nm² at 2.65 Å, Ge–Sb 1.7 per nm² at 2.84 Å, Te–Mg 3.5 per nm² at 2.98–3.01 Å", "structure": {"cell_A": [[0.0, 8.164, 0.0], [-7.07, -4.082, 0.0], [0.0, 0.0, 60.48]], "symbols": "Mg Sb Sr Sb Mg Mg Sb Sr Sb Mg Mg Sb Sr Sb Mg Mg Sb Sr Sb Mg Mg Sb Sr Sb Mg Mg Sb Sr Sb Mg Mg Sb Sr Sb Mg Mg Sb Sr Sb Mg Mg Sb Sr Sb Mg Ge Te Te Ge Ge Te Te Ge Ge Te Te Ge Ge Te Te Ge Ge Te Te Ge Ge Te Te Ge Ge Te Te Ge Ge Te Te Ge Ge Te Te Ge Ge Te Te Ge Ge Te Te Ge Ge Te Te Ge Ge Te Te Ge Ge Te Te Ge", "substrate_atoms": 45, "positions_from_the_learned_potential_A": [[-2.36, 1.36, 6.73], [-4.72, 2.72, 7.28], [-4.71, 0.0, 9.39], [-2.36, 1.36, 11.38], [-4.71, 2.72, 12.27], [-2.36, 1.36, 14.28], [-4.71, 2.72, 15.17], [-4.71, 0.0, 17.19], [-2.36, 1.36, 19.2], [-4.71, 2.72, 20.1], [-2.36, 1.36, 22.1], [-4.71, 2.72, 23.0], [-4.71, -0.0, 25.02], [-2.28, 1.35, 27.02], [-4.7, 2.59, 27.54], [-4.72, -2.72, 6.73], [-0.0, 2.72, 7.28], [-7.07, -4.08, 9.39], [-4.71, -2.72, 11.38], [-0.0, 2.72, 12.27], [-4.71, -2.72, 14.28], [-0.0, 2.72, 15.17], [0.0, 0.0, 17.19], [-4.71, -2.72, 19.2], [-0.0, 2.72, 20.1], [-4.71, -2.72, 22.1], [-0.0, 2.72, 23.0], [-0.03, -0.0, 25.0], [-4.8, -2.66, 27.06], [-0.12, 2.84, 28.11], [-0.0, 5.45, 6.73], [-2.36, -1.36, 7.28], [-2.35, 4.08, 9.39], [-7.07, 1.36, 11.38], [-2.36, 6.8, 12.27], [-7.07, 1.36, 14.28], [-2.36, 6.8, 15.17], [-2.36, 4.08, 17.19], [-7.07, 1.36, 19.2], [-2.36, 6.8, 20.1], [-7.07, 1.36, 22.1], [-2.36, 6.8, 23.0], [-2.34, 4.08, 25.02], [-0.04, 5.44, 26.96], [-2.3, 6.8, 27.95], [-2.14, -0.05, 53.75], [-3.38, 1.99, 52.36], [-6.88, -0.05, 52.3], [-0.93, 1.99, 50.74], [-4.43, -0.06, 50.26], [-2.17, -0.05, 48.66], [-5.7, 1.99, 48.76], [-6.85, -0.06, 46.93], [-3.32, 6.07, 46.93], [-0.96, 1.98, 45.17], [-4.5, -0.06, 45.17], [-5.67, 1.98, 43.41], [-2.14, -0.06, 43.41], [-6.85, -0.06, 41.64], [-3.32, 6.07, 41.64], [-4.5, -0.06, 39.88], [-0.96, 1.98, 39.88], [-5.67, 1.98, 38.11], [-2.14, -0.06, 38.11], [-3.32, 1.98, 36.35], [-6.85, -0.06, 36.35], [-4.47, -0.08, 34.62], [-0.9, 2.0, 34.48], [-2.25, 0.05, 32.99], [-5.66, 2.06, 32.62], [-3.24, 1.92, 31.15], [-6.87, -0.17, 30.91], [-4.47, 0.1, 29.53], [-2.14, 4.03, 53.75], [-3.38, 6.08, 52.36], [-6.88, 4.03, 52.3], [-0.93, 6.07, 50.74], [-4.43, 4.02, 50.26], [-2.17, 4.03, 48.66], [-5.7, -2.1, 48.76], [-6.85, 4.03, 46.93], [-3.32, 1.98, 46.93], [-0.96, 6.07, 45.17], [-4.5, 4.03, 45.17], [-5.67, -2.1, 43.41], [-2.14, 4.03, 43.41], [-6.85, 4.03, 41.64], [-3.32, 1.98, 41.64], [-4.5, 4.03, 39.88], [-0.96, 6.07, 39.88], [-5.67, -2.1, 38.11], [-2.14, 4.03, 38.11], [-3.32, 6.07, 36.35], [-6.85, 4.03, 36.35], [-4.47, 3.96, 34.57], [-0.95, 6.03, 34.62], [-2.14, 4.1, 33.0], [-5.8, -2.09, 32.62], [-3.08, 6.15, 30.79], [-6.84, 4.06, 30.96], [-4.51, 4.21, 29.63]], "relaxed_positions_A": [[-2.36, 1.36, 6.73], [-4.72, 2.72, 7.28], [-4.71, 0.0, 9.39], [-2.36, 1.36, 11.38], [-4.71, 2.72, 12.27], [-2.36, 1.36, 14.28], [-4.71, 2.72, 15.17], [-4.71, 0.0, 17.19], [-2.36, 1.36, 19.2], [-4.71, 2.72, 20.1], [-2.36, 1.36, 22.1], [-4.71, 2.72, 23.0], [-4.71, 0.01, 24.99], [-2.3, 1.33, 27.07], [-4.71, 2.6, 27.56], [-4.72, -2.72, 6.73], [-0.0, 2.72, 7.28], [-7.07, -4.08, 9.39], [-4.71, -2.72, 11.38], [0.0, 2.72, 12.27], [-4.71, -2.72, 14.28], [0.0, 2.72, 15.17], [0.0, 0.0, 17.19], [-4.71, -2.72, 19.2], [0.0, 2.72, 20.1], [-4.71, -2.72, 22.1], [0.0, 2.72, 23.0], [-0.03, -0.01, 25.01], [-4.81, -2.64, 27.08], [-0.12, 2.81, 28.14], [-0.0, 5.45, 6.73], [-2.36, -1.36, 7.28], [-2.35, 4.08, 9.39], [-7.07, 1.36, 11.38], [-2.36, 6.8, 12.27], [-7.07, 1.36, 14.28], [-2.36, 6.8, 15.17], [-2.36, 4.08, 17.19], [-7.07, 1.36, 19.2], [-2.36, 6.8, 20.1], [-7.07, 1.36, 22.1], [-2.36, 6.8, 23.0], [-2.34, 4.07, 25.02], [-0.02, 5.42, 26.99], [-2.28, 6.77, 27.96], [-2.1, -0.06, 53.76], [-3.34, 1.98, 52.36], [-6.84, -0.06, 52.31], [-0.88, 1.98, 50.74], [-4.38, -0.07, 50.26], [-2.12, -0.07, 48.66], [-5.66, 1.97, 48.76], [-6.81, -0.07, 46.94], [-3.27, 6.05, 46.94], [-0.92, 1.97, 45.17], [-4.45, -0.07, 45.17], [-5.63, 1.97, 43.41], [-2.1, -0.07, 43.41], [-6.81, -0.07, 41.65], [-3.27, 6.05, 41.65], [-4.45, -0.07, 39.88], [-0.92, 1.97, 39.88], [-5.63, 1.97, 38.12], [-2.1, -0.07, 38.12], [-3.27, 1.97, 36.35], [-6.81, -0.07, 36.35], [-4.44, -0.08, 34.64], [-0.85, 1.99, 34.51], [-2.22, 0.07, 32.99], [-5.63, 2.1, 32.64], [-3.23, 1.95, 31.2], [-6.91, -0.16, 30.92], [-4.51, 0.14, 29.54], [-2.1, 4.02, 53.76], [-3.34, 6.06, 52.36], [-6.84, 4.02, 52.31], [-0.88, 6.06, 50.74], [-4.38, 4.01, 50.26], [-2.12, 4.02, 48.66], [-5.66, -2.11, 48.76], [-6.81, 4.01, 46.94], [-3.27, 1.97, 46.94], [-0.92, 6.05, 45.17], [-4.45, 4.01, 45.17], [-5.63, -2.11, 43.41], [-2.1, 4.01, 43.41], [-6.81, 4.01, 41.65], [-3.27, 1.97, 41.65], [-4.45, 4.01, 39.88], [-0.92, 6.05, 39.88], [-5.63, -2.11, 38.12], [-2.1, 4.01, 38.12], [-3.27, 6.05, 36.35], [-6.81, 4.01, 36.35], [-4.47, 3.96, 34.58], [-0.91, 6.03, 34.67], [-2.1, 4.08, 33.05], [-5.78, -2.05, 32.6], [-3.09, 6.18, 30.76], [-6.85, 4.07, 31.0], [-4.55, 4.27, 29.61]], "largest_force_eV_per_A": 0.034}, "notes_on_the_results": {"warnings": ["GeTe's bare levels, and so the dipole, are those of its partly filled plane, and may be far from a real surface's. So may the line-up, where the crystals hardly bond.", "The joined cell has next to no gap in r²SCAN, so the offsets depend on how the states there are filled."]}, "run_times": ["structure search with the learned potential PET-MAD and D3 (101 atoms): 89 s on 16 vCPUs (Intel Xeon).", "r²SCAN+rVV10 potentials and edges of a bulk crystal in our DFT code, 2 runs (2 to 5 atoms): 3 to 6 s each on 16 vCPUs (AMD EPYC).", "HSE06 band edges of a bulk crystal in our DFT code, 2 runs (2 to 5 atoms): 5 to 12 s each on 16 vCPUs (AMD EPYC).", "r²SCAN+rVV10 relaxation of a slab in our DFT code, 3 runs (45 to 101 atoms): 19 to 832 s each on 16 vCPUs (AMD EPYC, Intel Xeon).", "r²SCAN+rVV10 single point of a slab in our DFT code, 3 runs (45 to 101 atoms): 100 to 273 s each on 16 vCPUs (Intel Xeon)."]}